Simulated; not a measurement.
{"formula": "Tl3BiO3", "space_group": "P2_1/m", "property": "band gap", "method": {"name": "HSE06, without phonons or spin–orbit coupling, but for the values that name the coupling", "program": "dft", "known_error": "In our tests on 150 semiconductors to which it gave 1 to 4 eV, HSE06 missed the measured gap by 0.3 eV on average, and was up to about 1 eV too narrow in ionic ones."}, "notes": ["HSE06's band edges were sought on its k-mesh, at points where the ground state's bands lie at or near their edges, and where its own levels pointed to a narrower gap. So a place that symmetry doesn't fix is usually taken from those bands, and is only rough.", "The change that spin–orbit coupling makes to the gap is from HSE06 made self-consistent with it.", "In our tests on 16 gaps under 4 eV, HSE06 with the coupling was 0.2 eV narrower than measured on average, and it can be 1 eV narrower in an ionic crystal.", "Coordinates of k are in the reciprocal axes of the conventional cell."], "structure": {"cell": {"a": 8.473, "b": 3.55, "c": 9.782, "beta": 92.02}, "sites": [["Tl", "2e", 0.0752, 0.25, 0.3459], ["Tl", "2e", 0.5883, 0.25, 0.8539], ["Tl", "2e", 0.6635, 0.25, 0.3828], ["Bi", "2e", 0.1689, 0.25, 0.9127], ["O", "2e", 0.1448, 0.25, 0.6924], ["O", "2e", 0.6091, 0.25, 0.1232], ["O", "2e", 0.9883, 0.25, 0.1118]], "relaxed_in": "r²SCAN+rVV10", "starting_structure": "a guess, made by putting other elements into another crystal's structure, and relaxing or resizing it with learned potentials"}, "values": {"band_gap_eV": 1.58, "gap_type": "indirect", "valence_top_at": "near k = (0.5, 0.04, −0.5)", "conduction_bottom_at": "near k = (0, 0.47, 0)", "least_direct_gap_eV": 1.69, "least_direct_gap_at": "near k = (0, 0.46, 0)", "band_gap_with_spin_orbit_eV": 1.51, "least_direct_gap_with_spin_orbit_eV": 1.59}, "ground_state": {"method": "r²SCAN+rVV10", "program": "dft", "energy_above_hull_meV_per_atom": 16, "band_gap_eV": 1.23, "band_gap_with_spin_orbit_eV": 1.16, "magnetic_order": "none"}, "run_times": {"this_property": ["HSE06 single point with band energies, 2 runs (14 atoms): 10 s (12 k-points, bands at 3 k-points) and 26 s (70 k-points, bands at 11 k-points) on 16 vCPUs.", "HSE06+SOC single point with band energies (14 atoms, 12 k-points, bands at 3 k-points): 54 s on 16 vCPUs (AMD EPYC).", "Together these used 24 vCPU-minutes."]}}